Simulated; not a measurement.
{"material": "Fm-3m NbC(100) on Pa-3 ZnSe₂(100)", "family": "metals on semiconductors and insulators", "design": {"substrate": "ZnSe2", "film": "NbC", "fit": 1}, "method": "One abrupt interface between two stoichiometric slabs in vacuum, at 0 K, with the film strained to the substrate. Indices are on the axes of each space group's standard setting. Each crystal was relaxed beforehand in r²SCAN+rVV10 in VASP. The learned potential PET-MAD ranked its faces and endings, and with D3 chose the arrangement, and but for magnetic metals and some other magnets set the film's thinning and inner displacements and each slab's far face, which DFT holds as they are. r²SCAN+rVV10 in our DFT code (PAW, 480 eV, dipole correction) relaxed up to 6 Å on each side of the interface, and the same atoms of each slab alone, for up to three pairs of endings. The values are those of the pair with the highest work of separation less the cost of its two cuts, which is the potential's less what the bare slabs gain in DFT. Band edges are those of the unstrained bulk crystals in HSE06, plus any spin–orbit shift from r²SCAN in VASP, lined up by the atoms' potentials in each slab's middle, and followed to the interface along any field there.", "check_against_measurements": {"summary": "The barriers were compared with published measurements on 249 pairs, whatever face was measured and with a pair's two barriers related by its measured gap, and were 0.45 eV off for electrons and 0.53 for holes (root mean square), with the largest misses on wide gaps. Their differences between two substrates under one metal beat predicting none, though for electrons only narrowly without the gaps of over 5 eV, but those between two metals on one substrate didn't: they were 0.44 eV off against 0.38, though 70% of those measured at 0.2 eV or more had the right sign. The works were compared with those of 62 pairs, mostly from liquid drops on ceramics or glass and then raised by 28% (the median by which the solid metals' calculated surface energies exceed their liquids' measured surface tensions), and were 0.76 J/m² too high on average, most of all on nitrides, SiC and diamond, and their differences were worse than predicting none (1.04 against 0.54 J/m²). The dipole is unchecked. Where two metals' barriers were calculated to differ by 0.65 eV or more, the measured difference was typically a third of that, so a ranking of metals is the calculation's, and may not hold in real contacts. The 25 electron barriers that were calculated at 0.6 eV or less, with 1.5 eV or more for holes, were 0.5 eV too low on average. About a fifth of the library was added after this comparison: most of its magnets, ordered alloys and semimetals, every crystal of over 24 atoms, and those with Pr, Nd or a noble gas. Eleven electron barriers with those metals, seven of them Cr's, were then 0.77 eV off, or 0.43 without Cr on BN, which was 2.2 eV too low. Three more were stopped unfinished.", "properties": {"electron barrier": {"bar": "missed, with an error in a change of substrate of 0.63 eV, against a bar of 0.40 and 1.31 for predicting no change", "least_change_taken_as_resolved": "0.65 eV"}, "hole barrier": {"bar": "missed, with an error in a change of substrate of 0.80 eV, against a bar of 0.40 and 1.71 for predicting no change", "least_change_taken_as_resolved": "0.8 eV"}}, "failed": {"a barrier's change between two metals on one substrate": "an error of 0.44 eV, against a bar of 0.40 and 0.38 for predicting no change", "work of separation": "an error in a change of 1.04 J/m², against a bar of 0.45 and 0.54 for predicting no change"}}, "warnings": ["Nothing tests how far the two crystals would react in time, or whether this interface could be grown. Other faces, endings or oxygen contents can give very different values."], "caution": "Some of these results are doubtful; see the notes after them.", "substrate": {"formula": "ZnSe2", "space_group": "Pa-3", "lattice_lengths_A": [6.28, 6.28, 6.28], "face": "(100)", "cells_in_the_ending": 1, "outer_planes_before_relaxing": "Se₂, Zn₂ at 0.7 Å, Se₂ at 1.4 Å", "on_the_relaxed_bare_face": "each element's outermost atom lies at a depth of 0.0 Å for Se and 1.0 Å for Zn", "hse06_gap_eV": 1.65, "r2scan_rvv10_gap_without_spin_orbit_coupling_eV": 1.12, "spin_orbit_coupling_included": true, "bare_ionisation_energy_eV": 5.35, "bare_electron_affinity_eV": 3.7}, "film": {"formula": "NbC", "space_group": "Fm-3m", "lattice_lengths_A": [4.475, 4.475, 4.475], "face": "(100)", "cells_in_the_ending": 1, "outer_planes_before_relaxing": "NbC, NbC at 2.2 Å", "on_the_relaxed_bare_face": "each element's outermost atom lies at a depth of 0.0 Å for C and 0.2 Å for Nb", "note": "The lattice lengths are the unstrained crystal's, and the bare levels the strained film's.", "bare_work_function_eV": 3.72}, "fit": "4 cells of NbC(100) on 1 of ZnSe₂(100), with [01-1] along [010], in 39.4 Å² and 96 atoms; the film is strained by −0.8% and −0.8% in the plane and +0.4% along its normal", "values": {"electron_barrier_eV": 0.57, "hole_barrier_eV": 1.09, "work_of_separation_J_per_m2": 0.83, "shortest_distance_across_A": 2.79, "interface_dipole_eV": -0.55}, "standard_errors": {}, "definitions": {"electron_barrier_eV": "The substrate's conduction edge less the Fermi level.", "hole_barrier_eV": "The Fermi level less the substrate's valence edge.", "work_of_separation_J_per_m2": "The energy to part the interface into two relaxed slabs, with the film still strained.", "shortest_distance_across_A": "The shortest distance between an atom of the substrate and one of the film.", "interface_dipole_eV": "How far joining raises the film's levels against the substrate's, from where a common vacuum level puts them."}, "search": ["the learned potential PET-MAD, with D3's dispersion, relaxed 32 placings, and has a work of separation of 0.85 J/m² for this one", "ZnSe₂ ends, before relaxing and in one cell of its face, in Se₂, Zn₂ at 0.7 Å, Se₂ at 1.4 Å", "NbC ends, before relaxing and in one cell of its face, in NbC, NbC at 2.2 Å"], "other_endings": [], "bonding": "shortest distance across 2.79 Å (Nb–Se, the film's atom first); contacts within 1.17 times their covalent radii and 0.7 Å of both atoms' shortest: Nb–Se 5.1 per nm² at 2.79 Å", "structure": {"cell_A": [[6.28, 0.0, 0.0], [0.0, 6.28, 0.0], [0.0, 0.0, 50.4]], "symbols": "Se Se Zn Zn Se Se Se Se Zn Zn Se Se Se Se Zn Zn Se Se Se Se Zn Zn Se Se Se Se Zn Zn Se Se Se Se Zn Zn Se Se Se Se Zn Zn Se Se Se Se Zn Zn Se Se Nb C Nb C Nb C Nb C Nb C Nb C Nb C Nb C Nb C Nb C Nb C Nb C Nb C Nb C Nb C Nb C Nb C Nb C Nb C Nb C Nb C Nb C Nb C Nb C", "substrate_atoms": 48, "positions_from_the_learned_potential_A": [[3.84, 3.96, 6.53], [5.58, 0.82, 6.53], [6.07, 3.19, 7.5], [3.36, 0.04, 7.49], [2.44, 2.52, 7.81], [0.7, 5.67, 7.82], [3.85, 5.58, 9.81], [5.58, 2.44, 9.81], [0.07, 6.25, 10.32], [3.08, 3.11, 10.32], [2.45, 0.69, 11.11], [0.69, 3.83, 11.11], [3.82, 3.82, 12.86], [5.6, 0.68, 12.86], [0.0, 3.14, 13.55], [3.14, 0.0, 13.55], [2.46, 2.46, 14.23], [0.68, 5.6, 14.23], [3.82, 5.6, 16.0], [5.6, 2.46, 16.0], [0.0, 0.0, 16.68], [3.14, 3.14, 16.68], [2.46, 0.68, 17.37], [0.68, 3.82, 17.37], [3.82, 3.82, 19.14], [5.6, 0.68, 19.14], [0.0, 3.14, 19.82], [3.14, 0.0, 19.82], [2.46, 2.46, 20.51], [0.68, 5.6, 20.51], [3.82, 5.6, 22.28], [5.6, 2.46, 22.28], [0.0, 0.0, 22.96], [3.14, 3.14, 22.96], [2.46, 0.68, 23.65], [0.68, 3.82, 23.65], [3.82, 3.83, 25.43], [5.59, 0.7, 25.43], [6.25, 3.14, 26.08], [3.17, 6.28, 26.08], [2.43, 2.47, 26.75], [0.71, 5.61, 26.74], [3.83, 5.6, 28.61], [5.58, 2.46, 28.61], [0.07, 0.01, 29.08], [3.07, 3.15, 29.08], [2.51, 0.76, 29.98], [0.62, 3.9, 29.98], [4.71, 2.06, 43.65], [3.14, 3.63, 43.87], [3.14, 3.63, 41.53], [4.71, 2.06, 41.58], [4.71, 2.06, 39.33], [3.14, 3.63, 39.33], [3.14, 3.63, 37.01], [4.7, 2.05, 37.09], [4.71, 2.06, 34.84], [3.14, 3.63, 34.79], [3.15, 3.64, 32.73], [4.71, 2.06, 32.48], [1.57, 2.06, 43.65], [0.0, 3.63, 43.87], [6.28, 3.63, 41.53], [1.57, 2.06, 41.58], [1.57, 2.06, 39.33], [6.28, 3.63, 39.33], [6.27, 3.63, 37.01], [1.56, 2.06, 37.09], [1.57, 2.06, 34.85], [6.27, 3.63, 34.81], [6.28, 3.63, 32.66], [1.56, 2.06, 32.54], [4.71, 5.2, 43.65], [3.14, 0.49, 43.87], [3.14, 0.49, 41.53], [4.71, 5.2, 41.58], [4.71, 5.2, 39.33], [3.14, 0.49, 39.33], [3.13, 0.49, 37.01], [4.71, 5.2, 37.09], [4.7, 5.2, 34.84], [3.13, 0.49, 34.81], [3.13, 0.49, 32.66], [4.7, 5.2, 32.48], [1.57, 5.2, 43.65], [0.0, 0.49, 43.87], [6.28, 0.49, 41.53], [1.57, 5.2, 41.58], [1.57, 5.2, 39.33], [6.28, 0.49, 39.33], [6.27, 0.49, 37.01], [1.56, 5.19, 37.09], [1.57, 5.2, 34.85], [6.28, 0.49, 34.79], [6.26, 0.5, 32.73], [1.57, 5.2, 32.54]], "relaxed_positions_A": [[3.84, 3.96, 6.53], [5.58, 0.82, 6.53], [6.07, 3.19, 7.5], [3.36, 0.04, 7.49], [2.44, 2.52, 7.81], [0.7, 5.67, 7.82], [3.85, 5.58, 9.81], [5.58, 2.44, 9.81], [0.07, 6.25, 10.32], [3.08, 3.11, 10.32], [2.45, 0.69, 11.11], [0.69, 3.83, 11.11], [3.82, 3.82, 12.86], [5.6, 0.68, 12.86], [0.0, 3.14, 13.55], [3.14, 0.0, 13.55], [2.46, 2.46, 14.23], [0.68, 5.6, 14.23], [3.82, 5.6, 16.0], [5.6, 2.46, 16.0], [0.0, 0.0, 16.68], [3.14, 3.14, 16.68], [2.46, 0.68, 17.37], [0.68, 3.82, 17.37], [3.82, 3.82, 19.14], [5.6, 0.68, 19.14], [0.0, 3.14, 19.82], [3.14, 0.0, 19.82], [2.46, 2.46, 20.51], [0.68, 5.6, 20.51], [3.82, 5.6, 22.28], [5.6, 2.46, 22.28], [0.0, 0.0, 22.96], [3.14, 3.14, 22.96], [2.46, 0.68, 23.65], [0.68, 3.82, 23.65], [3.83, 3.83, 25.41], [5.59, 0.69, 25.41], [6.22, 3.12, 26.16], [3.19, 6.25, 26.16], [2.43, 2.46, 26.74], [0.71, 5.6, 26.74], [3.85, 5.6, 28.63], [5.57, 2.46, 28.63], [0.1, 0.04, 29.06], [3.04, 3.18, 29.06], [2.48, 0.84, 30.0], [0.65, 3.97, 30.0], [4.71, 2.1, 43.67], [3.14, 3.66, 43.89], [3.14, 3.66, 41.55], [4.71, 2.09, 41.6], [4.7, 2.09, 39.35], [3.13, 3.66, 39.35], [3.13, 3.66, 37.07], [4.7, 2.09, 37.12], [4.7, 2.09, 34.87], [3.14, 3.66, 34.83], [3.15, 3.67, 32.74], [4.71, 2.1, 32.55], [1.57, 2.1, 43.67], [-0.0, 3.66, 43.89], [6.28, 3.66, 41.55], [1.57, 2.09, 41.6], [1.56, 2.09, 39.35], [6.27, 3.66, 39.35], [6.27, 3.66, 37.06], [1.56, 2.09, 37.12], [1.56, 2.09, 34.88], [6.27, 3.66, 34.84], [6.28, 3.67, 32.7], [1.56, 2.1, 32.6], [4.71, 5.24, 43.67], [3.14, 0.52, 43.89], [3.14, 0.52, 41.55], [4.71, 5.23, 41.6], [4.7, 5.23, 39.35], [3.13, 0.52, 39.35], [3.14, 0.52, 37.06], [4.7, 5.23, 37.12], [4.7, 5.23, 34.87], [3.13, 0.52, 34.84], [3.13, 0.53, 32.7], [4.7, 5.24, 32.55], [1.57, 5.24, 43.67], [-0.0, 0.52, 43.89], [6.28, 0.52, 41.55], [1.57, 5.23, 41.6], [1.56, 5.23, 39.35], [6.27, 0.52, 39.35], [6.28, 0.52, 37.07], [1.56, 5.23, 37.12], [1.56, 5.23, 34.88], [6.27, 0.52, 34.83], [6.26, 0.53, 32.74], [1.57, 5.24, 32.6]], "largest_force_eV_per_A": 0.051}, "notes_on_the_results": {"known_limit": "Against measurements of liquid metals on crystals with a gap, this method's works of separation did worse than predicting no change. They are those of ideal, clean faces, and can be many times the measured ones, above all on diamond, SiC and nitrides. "}, "run_times": ["structure search with the learned potential PET-MAD and D3 (96 atoms): 155 s on 16 vCPUs (AMD EPYC).", "r²SCAN+rVV10 potentials and edges of a bulk crystal in our DFT code (12 atoms): 4 s on 16 vCPUs (AMD EPYC).", "HSE06 band edges of a bulk crystal in our DFT code (12 atoms): 35 s on 16 vCPUs (Intel Xeon).", "r²SCAN+rVV10 relaxation of a slab in our DFT code, 3 runs (48 to 96 atoms): 91 to 1,072 s each on 16 vCPUs (AMD EPYC, Intel Xeon).", "r²SCAN+rVV10 single point of a slab in our DFT code, 3 runs (48 to 96 atoms): 71 to 356 s each on 16 vCPUs (AMD EPYC, Intel Xeon)."]}